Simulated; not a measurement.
{"formula": "Pd4PtSn10", "space_group": "R-3m", "property": "Bader charges", "method": {"name": "r²SCAN, with Bader's analysis of the density", "program": "our DFT code", "known_error": "In our tests on over 100 crystals, our DFT code's and VASP's mean charges of an element differed by 0.01 e in the median, and by about 0.3 e at most, in perchlorates, where our DFT code's match a calculation with all the electrons."}, "notes": ["Sites are numbered by element in the order of the structure's list, and are given only where an element's atoms differ by 0.05 e or more.", "A Bader charge is not an oxidation state: in a salt it's usually smaller, and in an alloy it also counts how the atoms share the space.", "Our own script averages the atoms' charges, and gives any maximum of the density on a bond between two like atoms of a non-metal or metalloid to those atoms.", "Electrons between the atoms, as in an electride, count as an atom's unless the density has a maximum there.", "The values leave out spin–orbit coupling."], "values": {"mean_charges_e": {"Pd": -0.81, "Pt": -1.27, "Sn": 0.45}, "charges_of_unlike_sites_e": {"Sn1": 0.48, "Sn2": 0.41, "Sn3": 0.4, "Sn4": 0.59, "Sn5": 0.39}, "mean_basin_volumes_Å3": {"Pd": 21.0, "Pt": 24.8, "Sn": 23.1}}, "structure": {"cell": {"a": 4.574, "c": 56.31}, "sites": [["Pd", "6c", 0, 0, 0.1999], ["Pd", "6c", 0, 0, 0.3996], ["Pt", "3a", 0, 0, 0], ["Sn", "6c", 0, 0, 0.0501], ["Sn", "6c", 0, 0, 0.1501], ["Sn", "6c", 0, 0, 0.2498], ["Sn", "6c", 0, 0, 0.3502], ["Sn", "6c", 0, 0, 0.4498]], "relaxed_in": "r²SCAN", "starting_structure": "a guess, made by putting other elements into another crystal's structure, and relaxing or resizing it with learned potentials"}, "ground_state": {"method": "r²SCAN", "program": "our DFT code", "energy_above_hull_meV_per_atom": 0, "magnetic_order": "none"}, "run_times": {"this_property": ["Our DFT code, r²SCAN single point with Bader charges (15 atoms, 289 k-points): 16 s on 16 vCPUs (AMD EPYC)."]}}